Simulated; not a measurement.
{"formula": "La2Ni3InSi4", "space_group": "P-4m2", "property": "Bader charges", "method": {"name": "r²SCAN, with Bader's analysis of the density", "program": "our DFT code", "known_error": "In our tests on over 100 crystals, our DFT code's and VASP's mean charges of an element differed by 0.01 e in the median, and by about 0.3 e at most, in perchlorates, where our DFT code's match a calculation with all the electrons."}, "notes": ["Sites are numbered by element in the order of the structure's list, and are given only where an element's atoms differ by 0.05 e or more.", "A Bader charge is not an oxidation state: in a salt it's usually smaller, and in an alloy it also counts how the atoms share the space.", "Our own script averages the atoms' charges, and gives any maximum of the density on a bond between two like atoms of a non-metal or metalloid to those atoms.", "Electrons between the atoms, as in an electride, count as an atom's unless the density has a maximum there."], "structure": {"cell": {"a": 4.144, "c": 10.112}, "sites": [["La", "2g", 0, 0.5, 0.2666], ["Ni", "1a", 0, 0, 0], ["Ni", "2g", 0, 0.5, 0.6113], ["In", "1b", 0.5, 0.5, 0], ["Si", "1c", 0.5, 0.5, 0.5], ["Si", "1d", 0, 0, 0.5], ["Si", "2g", 0, 0.5, 0.8441]], "relaxed_in": "r²SCAN", "starting_structure": "a guess, made by putting other elements into a known structure and scaling its cell"}, "values": {"mean_charges_e": {"La": 1.48, "Ni": -0.62, "In": 0.17, "Si": -0.32}, "charges_of_unlike_sites_e": {"Ni1": -0.35, "Ni2": -0.75, "Si1": -0.03, "Si2": -0.03, "Si3": -0.61}, "mean_basin_volumes_Å3": {"La": 20.3, "Ni": 15.1, "In": 18.8, "Si": 17.2}}, "ground_state": {"method": "r²SCAN", "program": "our DFT code", "energy_above_hull_meV_per_atom": 57, "magnetic_order": "none"}, "run_times": {"this_property": ["Our DFT code, r²SCAN single point with Bader charges (10 atoms, 486 k-points): 38 s on 4 vCPUs (AMD EPYC)."]}}